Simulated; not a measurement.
{"series": "Selective deposition: Mo(CO)₆ [hexacarbonylmolybdenum] on a layer of SiMe₂(nOct)(NMe₂) [(dimethylamino)dimethyl(octyl)silane] on each surface", "what_changes": "the surface", "about": "These values are gathered from the members' own records, and the series may have further members that aren't given here. A pair of members is compared in the methods that have both. The methods disagree on it if two put it in opposite orders, each by more than any stated margin, and it's otherwise too close to tell if one is within that margin. Signs are counted likewise. A percentage is null where the mean size is within the margin. Agreement between methods doesn't show that they're right.", "quantities": [{"quantity": "the whole precursor's adsorption energy on the full layer, in eV", "methods_and_checks": ["Plane-wave PAW DFT on slabs in the DFT code. Learned potentials proposed the structures, r²SCAN+rVV10 converged them, and any other method is a single point on those. Energies have no zero-point terms. Each member has the fastest of its searched reactions, by transition-state theory at 250 °C and 10 Pa, so the sort can change along the series. A product can fall back until its by-product leaves, or until a further step uses it up, which is assumed to take a second. An H atom that splits off an arriving molecule on a metal is assumed not to return. The layer is one packing in a small periodic cell, on an ideal slab, and a missing molecule repeats in every cell. A real layer has a range of gaps, and boundaries and dirt, and can spread aside to make room. A co-reactant can also change it, as by hydrolysing a silane's remaining ligands. So these numbers don't say whether a real film grows. No barrier in a layer has been checked against a measurement. Forty cases on layers were searched again, from another seed and with twice the effort. In r²SCAN+rVV10, 76 bound states moved by 0.06 eV on average (5% of the binding), and three were lower by 0.2 to 0.9 eV. 126 reactions' tops moved by 0.15 eV (13% of their mean distance from the gas's level): 12 were lower by 0.2 to 1.3 eV, and 14 higher by 0.2 to 1.0. So the fastest rate at 250 °C moved over a hundredfold on 17 of 75 faces. Both searches share their potentials and their rules for sites, and can miss the same path. These are calculated steps on ideal slabs, and no forecast of whether or where a film grows, even where the methods agree. A rule that we built on such steps called 22 of 50 published cases of selective deposition rightly (44%), where always saying “no selectivity” gets 25."], "members": [{"member": "amorphous SiO₂ with 4.1 OH per nm²", "r²SCAN+rVV10": -0.76, "rev-vdW-DF2": -0.66, "optB88-vdW": -0.98, "HSE06-D3(BJ)": -0.79, "ωB97M-V": -0.84}, {"member": "bare Mo(110)", "r²SCAN+rVV10": -0.55, "rev-vdW-DF2": -0.48, "optB88-vdW": -0.77}, {"member": "bare TiN(100)", "r²SCAN+rVV10": -1.2, "rev-vdW-DF2": -0.72, "optB88-vdW": -1.01}, {"member": "bare W(110)", "note": "It binds more strongly beyond a barrier to its entry.", "r²SCAN+rVV10": -0.67, "rev-vdW-DF2": -0.56, "optB88-vdW": -0.84}]}, {"quantity": "the energy of the fastest reaction's top on the full layer, from the reactants, in eV", "methods_and_checks": ["Plane-wave PAW DFT on slabs in the DFT code. Learned potentials proposed the structures, r²SCAN+rVV10 converged them, and any other method is a single point on those. Energies have no zero-point terms. Each member has the fastest of its searched reactions, by transition-state theory at 250 °C and 10 Pa, so the sort can change along the series. A product can fall back until its by-product leaves, or until a further step uses it up, which is assumed to take a second. An H atom that splits off an arriving molecule on a metal is assumed not to return. The layer is one packing in a small periodic cell, on an ideal slab, and a missing molecule repeats in every cell. A real layer has a range of gaps, and boundaries and dirt, and can spread aside to make room. A co-reactant can also change it, as by hydrolysing a silane's remaining ligands. So these numbers don't say whether a real film grows. No barrier in a layer has been checked against a measurement. Forty cases on layers were searched again, from another seed and with twice the effort. In r²SCAN+rVV10, 76 bound states moved by 0.06 eV on average (5% of the binding), and three were lower by 0.2 to 0.9 eV. 126 reactions' tops moved by 0.15 eV (13% of their mean distance from the gas's level): 12 were lower by 0.2 to 1.3 eV, and 14 higher by 0.2 to 1.0. So the fastest rate at 250 °C moved over a hundredfold on 17 of 75 faces. Both searches share their potentials and their rules for sites, and can miss the same path. These are calculated steps on ideal slabs, and no forecast of whether or where a film grows, even where the methods agree. A rule that we built on such steps called 22 of 50 published cases of selective deposition rightly (44%), where always saying “no selectivity” gets 25."], "members": [{"member": "amorphous SiO₂ with 4.1 OH per nm²", "note": "Mo(CO)₆ → Mo(CO)₅* + CO.", "r²SCAN+rVV10": 2.09, "rev-vdW-DF2": 2.57, "optB88-vdW": 1.95, "HSE06-D3(BJ)": 2.24, "ωB97M-V": 1.77}, {"member": "bare Mo(110)", "note": "[C₁₂H₂₈NSi]* + Mo(CO)₆ → [C₁₂H₂₈NSi]Mo(CO)₅* + CO, where the inhibitor's group is in square brackets. Its top is a constrained structure, and no saddle.", "r²SCAN+rVV10": 1.19, "rev-vdW-DF2": 1.25, "optB88-vdW": 0.92}, {"member": "bare TiN(100)", "note": "Mo(CO)₆ → Mo(CO)₅* + CO*. Its top is a constrained structure, and no saddle.", "r²SCAN+rVV10": -0.91, "rev-vdW-DF2": -0.48, "optB88-vdW": -0.77}, {"member": "bare W(110)", "note": "Mo(CO)₆ → Mo(CO)₆*, between the inhibitors. Its top is a constrained structure, and no saddle. Somewhere on its path inhibitors have moved across the face, with no barrier calculated for that.", "r²SCAN+rVV10": -0.15, "rev-vdW-DF2": 0.08, "optB88-vdW": -0.15}]}, {"quantity": "the whole precursor's adsorption energy on the layer with one molecule missing, in eV", "methods_and_checks": ["Plane-wave PAW DFT on slabs in the DFT code. Learned potentials proposed the structures, r²SCAN+rVV10 converged them, and any other method is a single point on those. Energies have no zero-point terms. Each member has the fastest of its searched reactions, by transition-state theory at 250 °C and 10 Pa, so the sort can change along the series. A product can fall back until its by-product leaves, or until a further step uses it up, which is assumed to take a second. An H atom that splits off an arriving molecule on a metal is assumed not to return. The layer is one packing in a small periodic cell, on an ideal slab, and a missing molecule repeats in every cell. A real layer has a range of gaps, and boundaries and dirt, and can spread aside to make room. A co-reactant can also change it, as by hydrolysing a silane's remaining ligands. So these numbers don't say whether a real film grows. No barrier in a layer has been checked against a measurement. Forty cases on layers were searched again, from another seed and with twice the effort. In r²SCAN+rVV10, 76 bound states moved by 0.06 eV on average (5% of the binding), and three were lower by 0.2 to 0.9 eV. 126 reactions' tops moved by 0.15 eV (13% of their mean distance from the gas's level): 12 were lower by 0.2 to 1.3 eV, and 14 higher by 0.2 to 1.0. So the fastest rate at 250 °C moved over a hundredfold on 17 of 75 faces. Both searches share their potentials and their rules for sites, and can miss the same path. These are calculated steps on ideal slabs, and no forecast of whether or where a film grows, even where the methods agree. A rule that we built on such steps called 22 of 50 published cases of selective deposition rightly (44%), where always saying “no selectivity” gets 25."], "members": [{"member": "amorphous SiO₂ with 4.1 OH per nm²", "note": "The full layer's own pose binds less well without the missing molecule.", "r²SCAN+rVV10": -0.52, "rev-vdW-DF2": -0.47, "optB88-vdW": -0.75, "HSE06-D3(BJ)": -0.55, "ωB97M-V": -0.58}, {"member": "bare TiN(100)", "r²SCAN+rVV10": -1.83, "rev-vdW-DF2": -1.26, "optB88-vdW": -1.6}, {"member": "bare W(110)", "r²SCAN+rVV10": -0.64, "rev-vdW-DF2": -0.48, "optB88-vdW": -0.72}]}, {"quantity": "the energy of the fastest reaction's top on the layer with one molecule missing, from the reactants, in eV", "methods_and_checks": ["Plane-wave PAW DFT on slabs in the DFT code. Learned potentials proposed the structures, r²SCAN+rVV10 converged them, and any other method is a single point on those. Energies have no zero-point terms. Each member has the fastest of its searched reactions, by transition-state theory at 250 °C and 10 Pa, so the sort can change along the series. A product can fall back until its by-product leaves, or until a further step uses it up, which is assumed to take a second. An H atom that splits off an arriving molecule on a metal is assumed not to return. The layer is one packing in a small periodic cell, on an ideal slab, and a missing molecule repeats in every cell. A real layer has a range of gaps, and boundaries and dirt, and can spread aside to make room. A co-reactant can also change it, as by hydrolysing a silane's remaining ligands. So these numbers don't say whether a real film grows. No barrier in a layer has been checked against a measurement. Forty cases on layers were searched again, from another seed and with twice the effort. In r²SCAN+rVV10, 76 bound states moved by 0.06 eV on average (5% of the binding), and three were lower by 0.2 to 0.9 eV. 126 reactions' tops moved by 0.15 eV (13% of their mean distance from the gas's level): 12 were lower by 0.2 to 1.3 eV, and 14 higher by 0.2 to 1.0. So the fastest rate at 250 °C moved over a hundredfold on 17 of 75 faces. Both searches share their potentials and their rules for sites, and can miss the same path. These are calculated steps on ideal slabs, and no forecast of whether or where a film grows, even where the methods agree. A rule that we built on such steps called 22 of 50 published cases of selective deposition rightly (44%), where always saying “no selectivity” gets 25."], "members": [{"member": "amorphous SiO₂ with 4.1 OH per nm²", "note": "Mo(CO)₆ → Mo(CO)₅* + CO.", "r²SCAN+rVV10": 0.98, "rev-vdW-DF2": 1.13, "optB88-vdW": 0.79, "HSE06-D3(BJ)": 0.96, "ωB97M-V": 0.91}, {"member": "bare Mo(110)", "note": "[C₁₂H₂₈NSi]* + Mo(CO)₆ → [C₁₂H₂₈NSi]Mo(CO)₅* + CO, where the inhibitor's group is in square brackets.", "r²SCAN+rVV10": 0.83, "rev-vdW-DF2": 0.9, "optB88-vdW": 0.56}, {"member": "bare TiN(100)", "note": "No attack on the inhibitor was searched, since none of the usual sorts suits it and this precursor. The clean face's reaction Mo(CO)₆ → MoC₆O₆*, with new covalent bonds wasn't searched here. The products of scission of its Mo–CO bond didn't keep their bonds as DFT relaxed them."}, {"member": "bare W(110)", "note": "Mo(CO)₆ → Mo(CO)₅* + CO*. It's taken to have no barrier, which DFT didn't test."}]}]}